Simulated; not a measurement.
{"property": "how strain changes a point defect's energies", "host": "crystalline InGaZnO4 with Ga and Zn ordered", "formula": "InGaZnO4", "defect": "Hf on a site of In paired with an interstitial F", "symbol": "Hf_In–F_i", "method": "Plane-wave PAW DFT, in a supercell of 168 sites with one k-point away from Γ, Gaussian smearing of 0.01 eV and no symmetry, at 0 K and without vibrations, dispersion or spin–orbit coupling. Each charge starts from its own lowest site, structure and spin, which a search of many sites, rebonded shapes and random moves had found in r²SCAN and HSE06, without strain and with an older build. HSE06 relaxed the atoms to 0.005 eV/Å without strain, and to 0.01 at each strain of the series. DD-r²SCAN and r²SCAN each moved the atoms again, without strain. Each method has its own lattice and elastic constants, and its cutoff's middle is 510 eV in HSE06, 570 eV in DD-r²SCAN and 570 eV in r²SCAN. DD-r²SCAN is a dielectric-dependent global hybrid on r²SCAN, whose 24.7% of exact exchange is the inverse of r²SCAN's optical permittivity. Each relaxed cell was searched for lower electronic states. A strained one starts from the unstrained structure and magnetic order, so another form may come lower under strain. Dipoles come from the stress less the perfect supercell's, averaged over the defect's own symmetry.", "known_error": "Against measurements, and as a share of their mean size, HSE06 missed the volumes of 12 dopants in Si, Ge, GaAs and diamond by 20% on average, the pressure shifts of 16 levels in Si, Ge, GaAs and InP by 19%, and the traceless dipoles of 6 defects in Si and diamond by 26%, with every clear sign right. Most of those levels' shifts are largely the band's own. No other host was checked, and so no oxide or nitride.", "definitions": "Strain and stress are positive in tension. The conventional cell's a lies along x and its b in the plane of x and y, and tensors are listed as xx, yy, zz, yz, xz and xy. The elastic dipole is minus the formation energy's slope in the strain, with the atoms' chemical potentials fixed. The relaxation volume is that energy's slope in the pressure, where 1 Å³ is 6.24 meV/GPa. It's the crystal's change of volume at a fixed number of sites. An atom's listed neighbours are only its nearest, and may leave out bonds that are over about a tenth longer. Under biaxial strain the crystal is a film on the named plane with a free face, and under uniaxial stress a bar along the named direction with free sides, both by linear elasticity. The values hold only for the printed form and its copies under the host's symmetry. Any form on an unlike site or along an unlike bond wasn't strained, though it can lie close in energy and have slopes of the other sign.", "notes": ["By the search it can also take the charge +1 and +2, at which it wasn't strained."], "host_crystal": {"space_group": "P2/m", "a_b_c_Å": {"HSE06": [5.751, 3.292, 8.862], "DD-r²SCAN": [5.718, 3.272, 8.774], "r²SCAN": [5.758, 3.296, 8.828]}, "β_in_HSE06_degrees": 103.1, "volume_per_atom_Å3": {"HSE06": 11.67, "DD-r²SCAN": 11.42, "r²SCAN": 11.65}, "bulk_modulus_GPa": {"HSE06": 171, "DD-r²SCAN": 189, "r²SCAN": 176}, "elastic_constants_in_HSE06_GPa": {"C11": 278, "C12": 146, "C13": 133, "C15": 8, "C22": 283, "C23": 132, "C25": -10, "C33": 206, "C35": 2, "C44": 73, "C46": -11, "C55": 71, "C66": 66}, "band_gap_eV": {"HSE06": 3.03, "DD-r²SCAN": 4.2, "r²SCAN": 1.79}, "gap_under_pressure_meV_per_GPa": {"HSE06": 23.1, "DD-r²SCAN": 23.0, "r²SCAN": 19.7}}, "states": [{"charge": 0, "net_spin_μB": 0, "structure_in_HSE06": {"point_group_within_0.1_Å": "m", "in_words": "One Hf has 7 O at 2.12 to 2.32 Å and 1 F at 2.20 Å, and lies 0.53 Å from a site of In, which in the perfect crystal has 6 neighbours at a mean 2.19 Å. One F lies between the sites, with 1 Hf at 2.20 Å, 4 O at 2.27 to 2.33 Å, 2 Zn at 2.28 to 2.29 Å, 1 Ga at 2.30 Å, 2 O at 2.54 Å and 2 In at 2.56 to 2.57 Å. The host's other largest moves are O by 0.56 Å.", "nearest_atoms_Å": ["Hf 0.91 0.00 0.62", "F -0.91 0.00 -0.61", "O 0.07 -1.89 0.15", "O 0.07 1.90 0.15", "O 2.98 0.00 0.05", "Zn 0.00 -1.66 -1.87", "O 1.87 -1.50 2.03", "Zn 0.00 1.67 -1.87", "O 1.87 1.51 2.03", "O -0.85 0.01 2.09", "O -3.10 0.01 0.07", "Ga -2.85 0.01 -1.85", "O 1.16 0.01 -1.68", "O -2.01 -1.67 -2.17", "O -2.00 1.69 -2.17", "In -1.92 -1.65 1.08", "In -1.92 1.66 1.07"]}, "Bader_charges_and_volumes_in_HSE06": "Hf +2.78 e and 9.8 Å³; F -0.82 e and 8.8 Å³; the perfect host's Ga +1.99 e and 8.0 Å³; the perfect host's In +1.98 e and 11.6 Å³; the perfect host's O -1.33 e and 13.1 Å³; the perfect host's Zn +1.35 e and 9.8 Å³", "elastic_dipole_eV": {"HSE06": [6.1, 5.3, 0.4, 0.0, 0.8, 0.0], "DD-r²SCAN": [6.3, 5.5, 0.3, 0.0, 0.9, 0.0], "r²SCAN": [5.5, 4.7, 0.0, 0.0, 0.8, 0.0]}, "relaxation_volume_Å3": {"HSE06": 2.7, "DD-r²SCAN": 2.7, "r²SCAN": 2.4}, "slopes_of_the_formation_energy": {"meV_per_%_of_biaxial_strain": {"(0 0 1)": {"HSE06": -109, "DD-r²SCAN": -114, "r²SCAN": -103}}, "meV_per_%_of_strain_under_uniaxial_stress": {"[1 0 0]": {"HSE06": -41, "DD-r²SCAN": -41, "r²SCAN": -38}}}}], "agreement_of_the_methods": "Each of the defect's volumes and slopes has 3 methods. Of the 3 that aren't close to zero, they agree on every sign, and their range is a median 10% of the largest size.", "series_in_HSE06": {"hydrostatic_pressure": {"volume_change_%": [-1.5, 0.0, 1.5], "pressure_GPa": [2.68, 0.0, -2.45], "band_gap_eV": [3.092, 3.032, 2.974], "charge_0": {"change_in_formation_energy_meV": [43, 0, -45], "mean_distance_from_Hf_to_its_7_nearest_O_Å": [2.214, 2.222, 2.23], "mean_distance_from_F_to_its_1_nearest_Hf_Å": [2.194, 2.202, 2.21]}}, "biaxial_strain_on_(0 0 1)": {"strain_%": [-2.0, -1.0, 0.0, 1.0, 2.0], "stress_GPa": [-5.47, -2.64, 0.0, 2.47, 4.77], "volume_change_per_unit_strain": 0.71, "band_gap_eV": [3.303, 3.166, 3.032, 2.904, 2.783], "charge_0": {"change_in_formation_energy_meV": [202, 105, 0, -113, -233], "mean_distance_from_Hf_to_its_7_nearest_O_Å": [2.213, 2.217, 2.222, 2.226, 2.23], "mean_distance_from_F_to_its_1_nearest_Hf_Å": [2.179, 2.19, 2.202, 2.218, 2.249]}}, "uniaxial_stress_along_[1 0 0]": {"strain_%": [-1.0, 0.0, 1.0], "stress_GPa": [-1.73, 0.0, 1.7], "volume_change_per_unit_strain": 0.24, "band_gap_eV": [3.063, 3.032, 3.002], "charge_0": {"change_in_formation_energy_meV": [43, 0, -40], "mean_distance_from_Hf_to_its_7_nearest_O_Å": [2.221, 2.222, 2.223], "mean_distance_from_F_to_its_1_nearest_Hf_Å": [2.187, 2.202, 2.219]}}}, "run_times": ["HSE06 relaxation and search for lower states of the perfect supercell, in the DFT code (168 atoms): 39 s on one H100.", "HSE06 relaxation and search for lower states, in the DFT code (169 atoms): 34 s on one H200.", "HSE06 relaxations and searches for lower states under strain of the perfect supercell, in the DFT code, 3 runs (168 atoms): 62 to 110 s each on one H200.", "HSE06 relaxations and searches for lower states under strain, in the DFT code (169 atoms): 205 s on one H200.", "DD-r²SCAN relaxation and search for lower states of the perfect supercell, in the DFT code (168 atoms): 48 s on one H200.", "DD-r²SCAN relaxation and search for lower states, in the DFT code (169 atoms): 46 s on one H200.", "r²SCAN relaxation and search for lower states of the perfect supercell, in the DFT code (168 atoms): 88 s on 16 vCPUs (AMD EPYC).", "r²SCAN relaxation and search for lower states, in the DFT code (169 atoms): 112 s on 16 vCPUs (AMD EPYC)."]}